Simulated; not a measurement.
{"series": "Core-level shifts of P in SiGe, ordered as zinc blende (the real alloy is random)", "what_changes": "its site, its partner and the charge", "about": "These values are gathered from the members' own records, and the series may have further members that aren't given here. A pair of members is compared in the methods that have both. The methods disagree on it if two put it in opposite orders, each by more than any stated margin, and it's otherwise too close to tell if one is within that margin. Signs are counted likewise. A percentage is null where the mean size is within the margin. Agreement between methods doesn't show that they're right.", "quantities": [{"quantity": "its P 2p shift, against the line of P_Ge(+1) in the same crystal, in eV", "methods_and_checks": ["Each is a ΔSCF shift in VASP, with a whole core hole, on r²SCAN's structure in a cell of 216 sites, and is positive for a higher binding energy. A small v is a vacancy. This method missed its lab check: r²SCAN's shifts of hosts' atoms were a mean 56% off those measured for the same bonds at surfaces, at interfaces and in films, mostly too large at charged defects and too small at neutral ones, and its shifts of guests were 89% off. That of Si–H in silicon had the wrong sign, and no metal's line was checked. In our tests on a few gas molecules, the frozen core of this PAW file for P made P 2p shifts about 8% larger than all-electron ΔSCF's in PySCF. With one k-point, atoms that should be alike beside a deep defect in silicon can differ in their places and shifts, and the most shifted of them is the one given. This host's narrow gap probably gives it the same error."], "members": [{"member": "B_Ge–P_Ge(0)", "note": "The P has 4 Si at 2.34 to 2.42 Å.", "r²SCAN": -0.34, "HSE06": -0.34, "PBEsol": -0.31}, {"member": "B_Ge–P_Si(0)", "note": "The P has 1 B at 2.07 Å and 3 Ge at 2.43 to 2.44 Å.", "r²SCAN": -0.46, "HSE06": -0.46, "PBEsol": -0.4}, {"member": "Ga_Si–P_Ge(0)", "note": "The P has 3 Si at 2.33 Å and 1 Ga at 2.44 Å.", "r²SCAN": -0.67, "HSE06": -0.69, "PBEsol": -0.61}, {"member": "P_Ge–F_i(0)", "note": "The P has 4 Si at 2.33 to 2.68 Å.", "r²SCAN": -0.82, "HSE06": -0.85, "PBEsol": -0.75}, {"member": "P_Ge–H_i(0)", "note": "The P has 3 Si at 2.31 Å.", "r²SCAN": -1.18, "HSE06": -1.21, "PBEsol": -1.08}, {"member": "P_Ge–O_i(+1)", "note": "The P has 4 Si at 2.29 to 2.37 Å and 1 O at 2.80 Å.", "r²SCAN": -0.22, "HSE06": -0.23, "PBEsol": -0.2}, {"member": "P_Ge–O_i(-1)", "note": "The P has 4 Si at 2.28 to 2.39 Å and 1 O at 2.59 Å.", "r²SCAN": -1.32, "HSE06": -1.35, "PBEsol": -1.19}, {"member": "P_Ge–P_Si(0)", "note": "The P has 3 Si at 2.24 to 2.26 Å.", "r²SCAN": -1.65, "HSE06": -1.72, "PBEsol": -1.46}, {"member": "P_Ge–Sb_Si(0)", "note": "The P has 3 Si at 2.26 to 2.27 Å.", "r²SCAN": -1.71, "HSE06": -1.75, "PBEsol": -1.51}, {"member": "P_Ge–v_Si(+1)", "note": "The P has 3 Si at 2.29 to 2.31 Å. With the hole the lowest empty level lies only 0.20 eV in PBEsol above the highest filled one, at this k-point. So some charge may have fallen towards that hole, or another final state may lie close by, and this shift is less sure.", "r²SCAN": -1.23, "HSE06": -1.25, "PBEsol": -1.1}, {"member": "P_Si(+1)", "note": "The P has 4 Ge at 2.41 Å. In the search for starts, the same atoms had a lower state as another defect, so this one is metastable.", "r²SCAN": -0.27, "HSE06": -0.28, "PBEsol": -0.24}, {"member": "P_Si–F_i(0)", "note": "The P has 4 Ge at 2.37 to 2.45 Å and 1 F at 2.57 Å.", "r²SCAN": -0.66, "HSE06": -0.67, "PBEsol": -0.6}, {"member": "P_Si–H_i(0)", "note": "The P has 1 H at 1.49 Å and 4 Ge at 2.38 to 2.73 Å.", "r²SCAN": -0.55, "HSE06": -0.53, "PBEsol": -0.52}], "agreement": {"margin": 0.1, "all methods": {"on_each_member's_sign": {"agree": 13, "disagree": 0}, "on_each_pair's_order": {"agree": 68, "disagree": 0, "too_close_to_tell": 10}}, "HSE06 against r²SCAN": {"on_each_member's_sign": {"agree": 13, "disagree": 0}, "on_each_pair's_order": {"agree": 71, "disagree": 0, "too_close_to_tell": 7}, "mean_difference": -0.0192, "mean_absolute_difference_as_percent_of_the_mean_size": 2.6, "mean_absolute_difference_in_changes_between_members_as_percent_of_their_mean_size": 4.1}, "PBEsol against r²SCAN": {"on_each_member's_sign": {"agree": 13, "disagree": 0}, "on_each_pair's_order": {"agree": 68, "disagree": 0, "too_close_to_tell": 10}, "mean_difference": 0.0854, "mean_absolute_difference_as_percent_of_the_mean_size": 10.0, "mean_absolute_difference_in_changes_between_members_as_percent_of_their_mean_size": 11.4}}}]}